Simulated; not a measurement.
{"property": "segregation of a dopant, solute or vacancy to a planar fault", "host": "SiC", "host_structure": "zinc-blende", "fault": "antiphase boundary on (1 1 0)", "guest": "P on a site of Si, at a charge of +1", "series": ["Guests on sites of Si at the antiphase boundary on (1 1 0) in zinc-blende SiC"], "definition": "A segregation energy is that of the cell with the guest at a site, less that with it at the reference, 8.5 Å from the fault's middle. A negative one means that the fault binds the guest. The two elements change places across the boundary, so that as built like atoms bond, as many of each. As the clean fault relaxed, its two sides moved 0.4 Å sideways from the ideal structure's. The cell has a uniform background of opposite charge, and no free carriers. The record is for this charge alone, which needn't be the stable one.", "method": "r²SCAN, with plane waves and PAW, in a fixed periodic cell of 352 sites, in which the faults lie 17 Å apart and the guest 10.7 Å from its images. The learned potential PET-MAD, which knows no charge, relaxed 23 starts, with the guest or its neighbours pushed off each site. r²SCAN relaxed every atom, from each ideal site, shaken and without symmetry. The plane waves faded out smoothly about a cutoff of 390 eV, with Gaussian smearing of 0.01 eV, and energies are taken to zero width. The k-mesh was 2×2×1, shifted off Γ. The DFT code's search for lower electronic states ran on each final structure, and included magnetic ones. HSE06 and PBEsol repeated the main sites as single points on r²SCAN's structures, at 390 and 390 eV. The structures were scaled by 1.000 for PBEsol, which brings the pure host to that functional's own volume. There is no spin–orbit coupling, and no vibration or temperature. Neighbours are listed out to 2.30 Å, or to 1.22 times the nearest one's distance if that is more.", "known_errors": "No segregation energy has been checked against a measurement. Wider or longer cells moved ten guests' energies by 0.003 eV (3%) on average, and at most by 0.019. A search with about three times the starts, and harder shakes, changed one of 32 cases drawn at random by over 0.01 eV: an interstitial H, by 0.08. None of those guests had a lone pair.", "doubts": ["Some of these results are doubtful; see the notes after them."], "segregation_energy_on_the_site_nearest_the_fault's_middle_eV": {"r2SCAN": -0.782, "HSE06": -0.739, "PBEsol": -0.682}, "agreement": "The methods agree on the sign. They span 0.1, or 14% of their mean size.", "sites": [{"height_ang": -0.87, "segregation_energy_eV": {"r2SCAN": -0.782, "HSE06": -0.739, "PBEsol": -0.682}, "r2SCAN": {"without_the_guest": {"neighbours_ang": "1 C at 1.869, 2 C at 1.894, 1 Si at 2.290"}, "neighbours_ang": "1 C at 1.809, 2 C at 1.847, 1 Si at 2.285", "move_off_the_site_ang": 0.03, "gap_on_a_mesh_that_misses_the_band_edges_eV": 0.98}}, {"height_ang": -2.32, "segregation_energy_eV": {"r2SCAN": 0.007, "HSE06": 0.017, "PBEsol": 0.006}, "r2SCAN": {"without_the_guest": {"neighbours_ang": "2 C at 1.884, 1 C at 1.900, 1 C at 1.925"}, "neighbours_ang": "2 C at 1.819, 1 C at 1.833, 1 C at 1.874", "move_off_the_site_ang": 0.01, "gap_on_a_mesh_that_misses_the_band_edges_eV": 0.98}}, {"height_ang": -3.91, "segregation_energy_eV": {"r2SCAN": -0.115}, "r2SCAN": {"without_the_guest": {"neighbours_ang": "1 C at 1.866, 1 C at 1.881, 2 C at 1.886"}, "neighbours_ang": "1 C at 1.800, 1 C at 1.815, 2 C at 1.823", "move_off_the_site_ang": 0.0, "gap_on_a_mesh_that_misses_the_band_edges_eV": 1.01}}, {"height_ang": -5.43, "segregation_energy_eV": {"r2SCAN": 0.02}, "r2SCAN": {"without_the_guest": {"neighbours_ang": "2 C at 1.886, 1 C at 1.891, 1 C at 1.899"}, "neighbours_ang": "3 C at 1.824, 1 C at 1.832", "move_off_the_site_ang": 0.0, "gap_on_a_mesh_that_misses_the_band_edges_eV": 1.01}}, {"height_ang": -6.98, "segregation_energy_eV": {"r2SCAN": -0.043}, "r2SCAN": {"without_the_guest": {"neighbours_ang": "2 C at 1.882, 2 C at 1.887"}, "neighbours_ang": "2 C at 1.817, 2 C at 1.824", "move_off_the_site_ang": 0.0, "gap_on_a_mesh_that_misses_the_band_edges_eV": 1.05}}, {"height_ang": 8.52, "role": "the reference", "stands_at_eV": 0.0, "r2SCAN": {"without_the_guest": {"neighbours_ang": "4 C at 1.888"}, "neighbours_ang": "4 C at 1.823", "move_off_the_site_ang": 0.0, "gap_on_a_mesh_that_misses_the_band_edges_eV": 1.09}}], "clean_fault_r2SCAN": {"energy_mJ_per_m2": 2265, "expansion_along_the_normal_ang": 0.091, "volume_for_each_site_ang3": 10.39}, "perfect_crystal_r2SCAN": {"space_group": "F-43m (216)", "unstrained_cell_to_which_the_indices_refer": {"a_ang": 4.356, "b_ang": 4.356, "c_ang": 4.356, "alpha": 90.0, "beta": 90.0, "gamma": 90.0}, "bulk_modulus_at_fixed_shape_and_sites_GPa": 227, "unstrained_gap_eV": 1.72}, "structures_r2SCAN": {"about": "The atoms are those nearest the guest, in Å from it, with z along the fault's normal.", "cell_ang": [[6.161, -8.713, 0.0], [6.161, 8.713, 0.0], [0.0, 0.0, 34.066]], "at_a_height_of_-0.87_ang": ["P 0.000 0.000 0.000", "C 0.000 -1.029 -1.487", "C -1.500 1.072 0.112", "C 1.500 1.072 0.112", "Si 0.000 -1.478 1.743", "C -1.530 1.780 1.583", "C 1.531 1.780 1.583", "Si -1.558 -2.157 -1.465", "Si 1.558 -2.157 -1.465", "Si 0.000 0.040 -3.065", "Si -1.531 2.207 -1.493", "Si 1.531 2.207 -1.493", "Si 3.090 -0.006 -0.023", "Si -3.090 -0.006 -0.023", "C 0.000 -0.383 3.228", "C -1.535 -2.543 1.577", "C 1.535 -2.543 1.577", "Si 0.000 2.893 1.723"], "at_the_reference": ["P 0.000 0.000 0.000", "C 1.488 -1.053 0.000", "C -1.488 -1.053 0.000", "C 0.000 1.054 -1.490", "C 0.000 1.054 1.490", "Si 1.530 -2.181 -1.554", "Si 1.530 -2.181 1.554", "Si -1.530 -2.181 -1.554", "Si -1.530 -2.181 1.554", "Si 1.556 2.184 -1.527", "Si 1.556 2.184 1.527", "Si -1.556 2.184 -1.527", "Si -1.556 2.184 1.527", "Si 3.087 0.018 0.000", "Si -3.087 0.018 0.000", "Si 0.000 -0.020 -3.096", "Si 0.000 -0.020 3.096"]}, "notes_on_the_results": {"doubts": ["The two farthest sites differ by 0.043 eV, or 5% of the largest energy near the fault, so the reference is that uncertain."]}, "run_times": ["r²SCAN relaxation of the perfect crystal, in the DFT code (2 atoms): 8 s on 8 vCPUs (AMD EPYC).", "a search of a boundary's structures on the learned potential PET-MAD (44 atoms): 53 s on 16 vCPUs (Intel Xeon).", "r²SCAN relaxation of a fault, with single points of it and of the perfect crystal, in the DFT code (44 atoms): 201 s on 16 vCPUs (AMD EPYC).", "a search of a guest's sites and forms on the learned potential PET-MAD (352 atoms): 169 s on 16 vCPUs (AMD EPYC).", "r²SCAN runs of the wide cell without a guest, in the DFT code, 2 runs (352 atoms): 39 to 88 s each on 16 vCPUs (AMD EPYC, AMD EPYC 9755).", "r²SCAN relaxation and single point of a guest at one site, in the DFT code, 6 runs (352 atoms): 229 to 1,413 s each on 16 vCPUs (AMD EPYC, Intel Xeon).", "HSE06 single points on r²SCAN's structures, in the DFT code (352 atoms): 1,988 s on 32 vCPUs (AMD EPYC 9755).", "PBEsol search for the perfect crystal's volume, in the DFT code (2 atoms): 3 s on 8 vCPUs (AMD EPYC).", "PBEsol single points on r²SCAN's structures, in the DFT code, 3 runs (352 atoms): 229 to 522 s each on 16 vCPUs (AMD EPYC 9755, Intel Xeon, Intel Xeon Platinum 8488C)."]}